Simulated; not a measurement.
{"material": "F-43m GaAs(110) on P6₃/mmc AgAlO₂(10-10)", "family": "junctions of semiconductors and insulators", "design": {"substrate": "AgAlO2", "film": "GaAs", "fit": 1}, "method": "One abrupt interface between two stoichiometric slabs in vacuum, at 0 K, with the film strained to the substrate. Indices are on the axes of each space group's standard setting. Each crystal was relaxed beforehand in r²SCAN+rVV10 in VASP. The learned potential PET-MAD ranked its faces and endings, and with D3 chose the arrangement, and but for magnetic metals and some other magnets set the film's thinning and inner displacements and each slab's far face, which DFT holds as they are. r²SCAN+rVV10 in our DFT code (PAW, 480 eV, dipole correction) relaxed up to 6 Å on each side of the interface, and the same atoms of each slab alone, for up to three pairs of endings. The values are those of the pair with the highest work of separation less the cost of its two cuts, which is the potential's less what the bare slabs gain in DFT. Band edges are those of the unstrained bulk crystals in HSE06, plus any spin–orbit shift from r²SCAN in VASP, lined up by the atoms' potentials in each slab's middle, and followed to the interface along any field there.", "check_against_measurements": {"summary": "The valence offsets were compared with published measurements on 103 pairs, whatever face was measured, and the conduction offsets on 40, many of them derived from measured gaps. They were 0.91 and 0.93 eV off (root mean square). Half of the valence offsets were within 0.38 eV, but 19 missed by over 1 eV, and the worst by 3.9 eV. Sorted afterwards, those with a face that is said to be made neutral by a partly filled plane, or with a warning of a field, did no better than predicting no change, and those with a gap of over 6 eV were about 1.2 eV off. The work and the dipole are unchecked. About a fifth of the library was added after this comparison: most of its magnets, ordered alloys and semimetals, every crystal of over 24 atoms, and those with Pr, Nd or a noble gas.", "properties": {"valence offset": {"bar": "missed, with a mean error in a change of 0.92 eV, against a bar of 0.35 and 1.76 for predicting no change", "least_change_taken_as_resolved": "0.95 eV"}, "conduction offset": {"bar": "missed, with a mean error in a change of 0.70 eV, against a bar of 0.35 and 1.42 for predicting no change", "least_change_taken_as_resolved": "0.95 eV"}}}, "known_limit": "Our DFT code often warns that a k-mesh, which is shifted off Γ, lacks the crystal's symmetry. For 107 bulk crystals with that warning, the HSE06 gaps were within 0.1 eV of VASP's. Its effect on the slabs is untested.", "warnings": ["Nothing tests how far the two crystals would react in time, or whether this interface could be grown. Other faces, endings or oxygen contents can give very different values."], "substrate": {"formula": "AgAlO2", "space_group": "P6_3/mmc", "lattice_lengths_A": [2.869, 2.869, 12.224], "face": "(10-10)", "cells_in_the_ending": 1, "outer_planes_before_relaxing": "AgO₂, Al₂ at 0.8 Å, AgO₂ at 1.7 Å, AgO₂ at 2.5 Å", "on_the_relaxed_bare_face": "each element's outermost atom lies at a depth of 0.0 Å for Ag, 0.2 Å for O and 1.0 Å for Al", "hse06_gap_eV": 2.88, "r2scan_rvv10_gap_without_spin_orbit_coupling_eV": 1.92, "spin_orbit_coupling_included": true, "bare_ionisation_energy_eV": 6.54, "bare_electron_affinity_eV": 3.66}, "film": {"formula": "GaAs", "space_group": "F-43m", "lattice_lengths_A": [5.65, 5.65, 5.65], "face": "(110)", "cells_in_the_ending": 1, "outer_planes_before_relaxing": "GaAs, GaAs at 2.0 Å", "on_the_relaxed_bare_face": "each element's outermost atom lies at a depth of 0.0 Å for As and 0.7 Å for Ga", "note": "The lattice lengths are the unstrained crystal's, and the bare levels the strained film's.", "hse06_gap_eV": 1.31, "r2scan_rvv10_gap_without_spin_orbit_coupling_eV": 1.02, "spin_orbit_coupling_included": true, "bare_ionisation_energy_eV": 5.21, "bare_electron_affinity_eV": 3.9}, "fit": "3 cells of GaAs(110) on 2 of AgAlO₂(10-10), with [001] along [1-210], in 70.1 Å² and 200 atoms; the film is strained by +2.0% and +1.6% in the plane and −0.8% along its normal", "values": {"valence_offset_eV": 1.96, "conduction_offset_eV": 0.39, "work_of_separation_J_per_m2": 0.7, "shortest_distance_across_A": 1.99, "interface_dipole_eV": 0.63, "alignment": "staggered (type II), with the lower conduction edge in AgAlO₂ and the higher valence edge in GaAs"}, "standard_errors": {}, "definitions": {"valence_offset_eV": "The film's valence edge less the substrate's.", "conduction_offset_eV": "The film's conduction edge less the substrate's.", "work_of_separation_J_per_m2": "The energy to part the interface into two relaxed slabs, with the film still strained.", "shortest_distance_across_A": "The shortest distance between an atom of the substrate and one of the film.", "interface_dipole_eV": "How far joining raises the film's levels against the substrate's, from where a common vacuum level puts them."}, "search": ["the learned potential PET-MAD, with D3's dispersion, relaxed 32 placings, and has a work of separation of 0.70 J/m² for this one", "AgAlO₂ ends, before relaxing and in one cell of its face, in AgO₂, Al₂ at 0.8 Å, AgO₂ at 1.7 Å, AgO₂ at 2.5 Å", "GaAs ends, before relaxing and in one cell of its face, in GaAs, GaAs at 2.0 Å"], "other_endings": [], "bonding": "shortest distance across 1.99 Å (Ga–O, the film's atom first); contacts within 1.17 times their covalent radii and 0.7 Å of both atoms' shortest: Ga–O 2.9 per nm² at 1.99 Å, As–Ag 2.9 per nm² at 2.60–2.69 Å", "structure": {"cell_A": [[5.738, 0.0, 0.0], [0.0, 12.224, 0.0], [0.0, 0.0, 57.6]], "symbols": "Ag O O Al Al Ag O O Ag O O Al Al Ag O O Ag O O Al Al Ag O O Ag O O Al Al Ag O O Ag O O Al Al Ag O O Ag O O Al Al Ag O O Ag O O Al Al Ag O O Ag O O Al Al Ag O O Ag O O Al Al Ag O O Ag O O Al Al Ag O O Ag O O Al Al Ag O O Ag O O Al Al Ag O O Ag O O Al Al Ag O O Ag O O Al Al Ag O O Ag O O Al Al Ag O O Ag O O Al Al Ag O O Ga As Ga As Ga As Ga As Ga As Ga As Ga As Ga As Ga As Ga As Ga As Ga As Ga As Ga As Ga As Ga As Ga As Ga As Ga As Ga As Ga As Ga As Ga As Ga As Ga As Ga As Ga As Ga As Ga As Ga As Ga As Ga As Ga As Ga As Ga As Ga As", "substrate_atoms": 128, "positions_from_the_learned_potential_A": [[0.0, 3.05, 7.24], [5.74, 0.95, 7.42], [5.74, 5.16, 7.42], [1.43, 0.21, 8.26], [1.43, 5.9, 8.26], [2.87, 9.17, 8.96], [2.87, 11.29, 8.96], [2.87, 7.04, 8.96], [1.43, 3.05, 9.84], [1.43, 0.96, 9.95], [1.43, 5.15, 9.95], [5.74, 12.2, 10.71], [5.74, 6.13, 10.71], [1.44, 9.17, 11.5], [1.43, 11.25, 11.53], [1.43, 7.08, 11.53], [0.0, 3.06, 12.34], [0.0, 0.94, 12.37], [5.74, 5.17, 12.37], [1.43, 0.0, 13.19], [1.43, 6.11, 13.19], [2.87, 9.17, 14.02], [2.87, 11.27, 14.02], [2.87, 7.07, 14.02], [1.43, 3.06, 14.85], [1.43, 0.95, 14.85], [1.43, 5.16, 14.85], [0.0, 0.0, 15.67], [0.0, 6.11, 15.67], [1.43, 9.17, 16.5], [1.43, 11.27, 16.5], [1.43, 7.07, 16.5], [0.0, 3.06, 17.33], [0.0, 0.95, 17.33], [0.0, 5.16, 17.33], [1.43, 0.0, 18.16], [1.43, 6.11, 18.16], [2.87, 9.17, 18.99], [2.87, 11.27, 18.99], [2.87, 7.07, 18.99], [1.43, 3.06, 19.81], [1.43, 0.95, 19.81], [1.43, 5.16, 19.81], [0.0, 0.0, 20.64], [0.0, 6.11, 20.64], [1.44, 9.17, 21.45], [1.44, 11.28, 21.48], [1.44, 7.06, 21.48], [5.74, 3.06, 22.35], [5.74, 0.96, 22.32], [5.74, 5.15, 22.32], [1.44, 0.02, 23.11], [1.44, 6.09, 23.11], [2.87, 9.17, 23.92], [2.88, 11.27, 23.96], [2.89, 7.07, 23.96], [1.43, 3.06, 24.91], [1.42, 0.96, 24.83], [1.42, 5.16, 24.83], [0.03, 12.09, 25.54], [0.03, 6.26, 25.54], [1.42, 9.17, 26.49], [1.41, 11.29, 26.37], [1.41, 7.05, 26.37], [2.87, 3.05, 7.24], [2.87, 0.95, 7.42], [2.87, 5.16, 7.42], [4.3, 0.21, 8.26], [4.3, 5.9, 8.26], [0.0, 9.17, 8.96], [5.74, 11.29, 8.96], [5.74, 7.04, 8.96], [4.3, 3.05, 9.84], [4.3, 0.96, 9.95], [4.3, 5.15, 9.95], [2.87, 12.2, 10.71], [2.87, 6.13, 10.71], [4.3, 9.17, 11.5], [4.3, 11.25, 11.53], [4.3, 7.08, 11.53], [2.87, 3.06, 12.34], [2.87, 0.94, 12.37], [2.87, 5.17, 12.37], [4.3, 0.0, 13.19], [4.3, 6.11, 13.19], [5.74, 9.17, 14.02], [5.74, 11.27, 14.02], [5.74, 7.07, 14.02], [4.3, 3.06, 14.85], [4.3, 0.95, 14.85], [4.3, 5.16, 14.85], [2.87, 0.0, 15.67], [2.87, 6.11, 15.67], [4.3, 9.17, 16.5], [4.3, 11.27, 16.5], [4.3, 7.07, 16.5], [2.87, 3.06, 17.33], [2.87, 0.95, 17.33], [2.87, 5.16, 17.33], [4.3, 0.0, 18.16], [4.3, 6.11, 18.16], [5.74, 9.17, 18.99], [5.74, 11.27, 18.99], [5.74, 7.07, 18.99], [4.3, 3.06, 19.81], [4.3, 0.95, 19.81], [4.3, 5.16, 19.81], [2.87, 0.0, 20.64], [2.87, 6.11, 20.64], [4.31, 9.17, 21.45], [4.3, 11.28, 21.48], [4.3, 7.06, 21.48], [2.87, 3.06, 22.35], [2.87, 0.96, 22.32], [2.87, 5.15, 22.32], [4.3, 0.02, 23.12], [4.3, 6.1, 23.12], [0.03, 9.17, 23.91], [5.73, 11.26, 23.91], [5.73, 7.08, 23.9], [4.3, 3.06, 24.95], [4.31, 0.94, 24.89], [4.31, 5.18, 24.89], [2.84, 12.15, 25.62], [2.84, 6.19, 25.62], [4.35, 9.17, 26.32], [4.37, 11.36, 26.54], [4.37, 6.98, 26.54], [1.01, 5.1, 49.7], [5.56, 3.06, 50.36], [4.29, 3.06, 48.24], [2.88, 5.1, 48.16], [1.4, 5.1, 46.17], [5.71, 3.07, 46.19], [4.28, 3.07, 44.2], [2.87, 5.11, 44.2], [1.41, 5.1, 42.22], [5.74, 3.07, 42.22], [4.28, 3.07, 40.23], [2.87, 5.11, 40.23], [1.41, 5.1, 38.25], [5.74, 3.07, 38.25], [4.28, 3.07, 36.27], [2.87, 5.11, 36.27], [1.41, 5.1, 34.29], [5.74, 3.07, 34.29], [4.27, 3.07, 32.35], [2.86, 5.1, 32.3], [1.45, 5.1, 30.28], [0.06, 3.07, 30.42], [4.0, 3.06, 28.86], [2.75, 4.97, 28.2], [1.01, 9.17, 49.7], [5.56, 7.13, 50.36], [4.29, 7.14, 48.24], [2.88, 9.18, 48.16], [1.4, 9.18, 46.17], [5.71, 7.14, 46.19], [4.28, 7.14, 44.2], [2.87, 9.18, 44.2], [1.41, 9.18, 42.22], [5.74, 7.14, 42.22], [4.28, 7.14, 40.23], [2.87, 9.18, 40.23], [1.41, 9.18, 38.25], [5.74, 7.14, 38.25], [4.28, 7.14, 36.27], [2.87, 9.18, 36.27], [1.41, 9.18, 34.29], [5.74, 7.14, 34.29], [4.29, 7.13, 32.29], [2.86, 9.18, 32.33], [1.32, 9.18, 30.4], [0.01, 7.1, 30.28], [4.06, 7.0, 28.5], [2.91, 9.18, 28.64], [1.01, 1.02, 49.7], [5.56, 11.21, 50.36], [4.29, 11.21, 48.24], [2.88, 1.03, 48.16], [1.4, 1.03, 46.17], [5.71, 11.22, 46.19], [4.28, 11.22, 44.2], [2.87, 1.03, 44.2], [1.41, 1.03, 42.22], [5.74, 11.22, 42.22], [4.28, 11.22, 40.23], [2.87, 1.03, 40.23], [1.41, 1.03, 38.25], [5.74, 11.22, 38.25], [4.28, 11.22, 36.27], [2.87, 1.03, 36.27], [1.41, 1.03, 34.29], [5.74, 11.22, 34.29], [4.29, 11.23, 32.29], [2.86, 1.03, 32.3], [1.45, 1.03, 30.27], [0.01, 11.26, 30.28], [4.06, 11.35, 28.5], [2.75, 1.15, 28.2]], "relaxed_positions_A": [[0.0, 3.05, 7.24], [5.74, 0.95, 7.42], [5.74, 5.16, 7.42], [1.43, 0.21, 8.26], [1.43, 5.9, 8.26], [2.87, 9.17, 8.96], [2.87, 11.29, 8.96], [2.87, 7.04, 8.96], [1.43, 3.05, 9.84], [1.43, 0.96, 9.95], [1.43, 5.15, 9.95], [5.74, 12.2, 10.71], [5.74, 6.13, 10.71], [1.44, 9.17, 11.5], [1.43, 11.25, 11.53], [1.43, 7.08, 11.53], [0.0, 3.06, 12.34], [0.0, 0.94, 12.37], [5.74, 5.17, 12.37], [1.43, 0.0, 13.19], [1.43, 6.11, 13.19], [2.87, 9.17, 14.02], [2.87, 11.27, 14.02], [2.87, 7.07, 14.02], [1.43, 3.06, 14.85], [1.43, 0.95, 14.85], [1.43, 5.16, 14.85], [0.0, 0.0, 15.67], [0.0, 6.11, 15.67], [1.43, 9.17, 16.5], [1.43, 11.27, 16.5], [1.43, 7.07, 16.5], [0.0, 3.06, 17.33], [0.0, 0.95, 17.33], [0.0, 5.16, 17.33], [1.43, 0.0, 18.16], [1.43, 6.11, 18.16], [2.87, 9.17, 18.99], [2.87, 11.27, 18.99], [2.87, 7.07, 18.99], [1.43, 3.06, 19.81], [1.43, 0.95, 19.81], [1.43, 5.16, 19.81], [0.0, 0.0, 20.64], [0.0, 6.11, 20.64], [1.44, 9.17, 21.47], [1.44, 11.28, 21.48], [1.44, 7.06, 21.47], [5.74, 3.06, 22.35], [5.74, 0.96, 22.3], [5.74, 5.15, 22.3], [1.44, 0.02, 23.12], [1.44, 6.09, 23.12], [2.86, 9.17, 23.97], [2.88, 11.28, 23.95], [2.88, 7.06, 23.95], [1.43, 3.06, 24.92], [1.43, 0.97, 24.81], [1.42, 5.14, 24.81], [0.03, 12.1, 25.54], [0.03, 6.25, 25.54], [1.42, 9.17, 26.53], [1.41, 11.31, 26.36], [1.41, 7.03, 26.36], [2.87, 3.05, 7.24], [2.87, 0.95, 7.42], [2.87, 5.16, 7.42], [4.3, 0.21, 8.26], [4.3, 5.9, 8.26], [0.0, 9.17, 8.96], [5.74, 11.29, 8.96], [5.74, 7.04, 8.96], [4.3, 3.05, 9.84], [4.3, 0.96, 9.95], [4.3, 5.15, 9.95], [2.87, 12.2, 10.71], [2.87, 6.13, 10.71], [4.3, 9.17, 11.5], [4.3, 11.25, 11.53], [4.3, 7.08, 11.53], [2.87, 3.06, 12.34], [2.87, 0.94, 12.37], [2.87, 5.17, 12.37], [4.3, 0.0, 13.19], [4.3, 6.11, 13.19], [5.74, 9.17, 14.02], [5.74, 11.27, 14.02], [5.74, 7.07, 14.02], [4.3, 3.06, 14.85], [4.3, 0.95, 14.85], [4.3, 5.16, 14.85], [2.87, 0.0, 15.67], [2.87, 6.11, 15.67], [4.3, 9.17, 16.5], [4.3, 11.27, 16.5], [4.3, 7.07, 16.5], [2.87, 3.06, 17.33], [2.87, 0.95, 17.33], [2.87, 5.16, 17.33], [4.3, 0.0, 18.16], [4.3, 6.11, 18.16], [5.74, 9.17, 18.99], [5.74, 11.27, 18.99], [5.74, 7.07, 18.99], [4.3, 3.06, 19.81], [4.3, 0.95, 19.81], [4.3, 5.16, 19.81], [2.87, 0.0, 20.64], [2.87, 6.11, 20.64], [4.31, 9.17, 21.48], [4.3, 11.28, 21.47], [4.3, 7.06, 21.47], [2.87, 3.06, 22.35], [2.87, 0.96, 22.31], [2.87, 5.15, 22.31], [4.3, 0.02, 23.12], [4.3, 6.09, 23.12], [0.03, 9.17, 23.95], [5.73, 11.27, 23.9], [5.73, 7.07, 23.9], [4.3, 3.06, 24.93], [4.31, 0.95, 24.85], [4.31, 5.17, 24.85], [2.84, 12.16, 25.62], [2.84, 6.19, 25.62], [4.37, 9.17, 26.33], [4.36, 11.43, 26.54], [4.36, 6.92, 26.54], [1.01, 5.09, 49.72], [5.57, 3.06, 50.38], [4.3, 3.06, 48.26], [2.89, 5.1, 48.17], [1.41, 5.1, 46.19], [5.72, 3.06, 46.21], [4.29, 3.06, 44.22], [2.87, 5.1, 44.22], [1.42, 5.1, 42.24], [5.74, 3.06, 42.23], [4.29, 3.06, 40.25], [2.87, 5.1, 40.25], [1.42, 5.1, 38.27], [5.74, 3.06, 38.27], [4.29, 3.06, 36.29], [2.87, 5.1, 36.29], [1.42, 5.1, 34.31], [5.74, 3.06, 34.31], [4.26, 3.06, 32.37], [2.88, 5.11, 32.33], [1.44, 5.1, 30.34], [0.06, 3.06, 30.44], [4.0, 3.06, 28.89], [2.72, 4.97, 28.25], [1.01, 9.17, 49.72], [5.57, 7.13, 50.38], [4.3, 7.14, 48.26], [2.89, 9.17, 48.17], [1.41, 9.18, 46.19], [5.72, 7.14, 46.21], [4.29, 7.14, 44.22], [2.87, 9.18, 44.22], [1.42, 9.18, 42.24], [5.74, 7.14, 42.23], [4.29, 7.14, 40.25], [2.87, 9.18, 40.25], [1.42, 9.18, 38.27], [5.74, 7.14, 38.27], [4.29, 7.14, 36.29], [2.87, 9.18, 36.29], [1.42, 9.18, 34.31], [5.74, 7.14, 34.31], [4.3, 7.14, 32.3], [2.87, 9.18, 32.34], [1.36, 9.18, 30.39], [0.02, 7.1, 30.28], [4.06, 6.99, 28.51], [2.96, 9.17, 28.63], [1.01, 1.02, 49.72], [5.57, 11.21, 50.38], [4.3, 11.21, 48.26], [2.89, 1.02, 48.17], [1.41, 1.03, 46.19], [5.72, 11.21, 46.21], [4.29, 11.21, 44.22], [2.87, 1.03, 44.22], [1.42, 1.03, 42.24], [5.74, 11.21, 42.23], [4.29, 11.21, 40.25], [2.87, 1.03, 40.25], [1.42, 1.03, 38.27], [5.74, 11.21, 38.27], [4.29, 11.21, 36.29], [2.87, 1.03, 36.29], [1.42, 1.03, 34.31], [5.74, 11.21, 34.31], [4.3, 11.22, 32.3], [2.88, 1.02, 32.33], [1.44, 1.03, 30.34], [0.02, 11.25, 30.28], [4.06, 11.36, 28.51], [2.72, 1.16, 28.25]], "largest_force_eV_per_A": 0.062}, "run_times": ["structure search with the learned potential PET-MAD and D3 (200 atoms): 367 s on 16 vCPUs (AMD EPYC).", "r²SCAN+rVV10 potentials and edges of a bulk crystal in our DFT code, 2 runs (2 to 8 atoms): 3 to 9 s each on 16 vCPUs (AMD EPYC, Intel Xeon).", "HSE06 band edges of a bulk crystal in our DFT code, 2 runs (2 to 8 atoms): 8 to 11 s each on 16 vCPUs (AMD EPYC, Intel Xeon).", "r²SCAN+rVV10 relaxation of a slab in our DFT code, 3 runs (72 to 200 atoms): 108 to 1,035 s each on 16 vCPUs (Intel Xeon).", "r²SCAN+rVV10 single point of a slab in our DFT code, 3 runs (72 to 200 atoms): 67 to 429 s each on 16 vCPUs (Intel Xeon)."]}